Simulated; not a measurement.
{"material": "amorphous Si₇₁Al₂₉ oxide", "family": "silicate, aluminate and oxynitride glasses", "design": {"Al": 29, "Mg": 0, "Sr": 0, "La": 0, "Y": 0, "Sc": 0, "Ta": 0, "Ti": 0, "nitrogen": 0}, "nominal_atomic_percent": {"Si": 24.87, "Al": 10.16, "O": 64.97}, "method": "One small cell of this glass, which a learned potential quenched from the melt. r²SCAN in the DFT code relaxed the atoms without spin, in a cell whose volume the potential had set, and HSE06 was run on the result. A gap lies between a cell's highest filled and lowest empty levels at Γ, so tail and defect states count. The formation energy is from the elements' crystals and O₂ and N₂ molecules, with no correction. The quench is many orders of magnitude faster than any real melt's, and the glass has no hydrogen or pores, so a deposited film may be denser or lighter. This composition may crystallise or unmix when it is really melted.", "check_against_measurements": "None of these values has been checked against measurements.", "atoms_in_the_cell": {"Al": 8, "O": 52, "Si": 20}, "shows_crystalline_order": false, "formation_energy_ev_per_atom": -2.951, "r2scan_gap_ev": 5.22, "hse06_gap_ev": 6.346, "relaxation": {"converged": true, "steps": 4, "energy_change_ev": -0.057, "largest_force_left_ev_per_angstrom": 0.047}, "structure_from_the_learned_potential": {"cubic_cell_side_angstrom": 10.487, "positions_angstrom": {"Al": [[2.727, 5.68, 3.952], [10.035, 5.927, 8.402], [0.69, 8.998, 2.172], [5.467, 0.996, 10.006], [10.185, 0.243, 7.751], [0.737, 9.591, 5.3], [3.019, 10.159, 3.933], [5.403, 4.051, 3.62]], "O": [[7.374, 8.141, 5.506], [0.529, 1.415, 8.711], [3.147, 1.394, 4.133], [0.846, 5.434, 4.356], [9.728, 3.31, 5.366], [2.837, 6.71, 2.599], [6.517, 0.06, 6.397], [2.042, 0.94, 0.361], [3.339, 6.56, 5.258], [9.825, 9.775, 1.438], [4.367, 10.248, 10.432], [4.111, 5.028, 10.372], [6.675, 8.642, 8.132], [9.011, 2.562, 2.286], [0.624, 7.166, 8.91], [3.448, 4.025, 3.647], [2.764, 7.627, 7.494], [2.456, 3.141, 9.372], [7.633, 8.937, 0.207], [7.913, 8.623, 2.909], [0.305, 7.348, 2.466], [2.372, 8.891, 1.197], [8.676, 1.393, 7.055], [8.339, 1.275, 4.393], [0.685, 9.266, 7.153], [1.135, 2.802, 3.001], [1.81, 3.382, 5.489], [1.297, 9.908, 3.536], [8.866, 6.421, 4.012], [10.154, 4.838, 2.15], [4.926, 8.455, 6.22], [5.565, 4.461, 5.339], [8.419, 7.067, 8.819], [5.495, 5.152, 2.252], [6.707, 5.239, 7.698], [9.072, 9.699, 8.598], [2.608, 9.209, 5.424], [9.82, 8.696, 4.846], [8.915, 4.777, 9.134], [4.723, 7.361, 0.979], [4.089, 9.124, 3.026], [4.922, 2.588, 10.097], [4.428, 4.033, 7.866], [0.383, 2.918, 0.469], [6.755, 0.89, 8.902], [7.447, 0.517, 1.931], [2.126, 9.394, 9.219], [0.215, 5.204, 6.954], [6.46, 2.669, 6.938], [0.121, 0.744, 5.827], [6.437, 2.693, 3.185], [6.6, 5.8, 10.35]], "Si": [[9.343, 1.737, 5.548], [7.539, 5.619, 9.05], [8.231, 9.579, 1.611], [2.782, 10.042, 0.021], [6.41, 8.925, 6.552], [10.42, 3.242, 1.965], [1.502, 8.304, 8.223], [3.438, 7.915, 6.073], [7.738, 1.798, 2.938], [10.221, 6.059, 3.18], [7.035, 1.249, 7.371], [0.491, 4.333, 5.659], [3.977, 3.71, 9.415], [7.983, 8.675, 9.113], [3.622, 7.965, 2.008], [1.316, 2.104, 9.913], [5.758, 4.145, 6.897], [8.483, 8.01, 4.318], [2.386, 2.792, 4.049], [5.241, 5.793, 0.804]]}}, "structure_relaxed_by_dft": {"cubic_cell_side_angstrom": 10.487, "positions_angstrom": {"Al": [[2.734, 5.687, 3.948], [10.036, 5.927, 8.413], [0.684, 8.996, 2.172], [5.455, 0.982, 9.975], [10.182, 0.256, 7.75], [0.744, 9.605, 5.291], [3.023, 10.163, 3.909], [5.417, 4.043, 3.631]], "O": [[7.399, 8.163, 5.513], [0.526, 1.421, 8.724], [3.159, 1.402, 4.144], [0.854, 5.427, 4.348], [9.722, 3.32, 5.364], [2.857, 6.711, 2.597], [6.52, 0.064, 6.393], [2.067, 0.952, 0.355], [3.35, 6.568, 5.251], [9.823, 9.773, 1.433], [4.372, 10.225, 10.412], [4.12, 5.011, 10.391], [6.657, 8.643, 8.131], [9.004, 2.546, 2.28], [0.617, 7.177, 8.912], [3.444, 4.024, 3.657], [2.759, 7.636, 7.485], [2.429, 3.175, 9.378], [7.631, 8.938, 0.196], [7.928, 8.619, 2.902], [0.29, 7.35, 2.474], [2.378, 8.896, 1.202], [8.673, 1.411, 7.048], [8.352, 1.261, 4.382], [0.684, 9.272, 7.145], [1.123, 2.8, 3.025], [1.807, 3.381, 5.512], [1.304, 9.931, 3.517], [8.863, 6.424, 4.026], [10.122, 4.834, 2.163], [4.935, 8.463, 6.199], [5.562, 4.455, 5.352], [8.411, 7.062, 8.823], [5.497, 5.146, 2.267], [6.711, 5.209, 7.723], [9.072, 9.684, 8.579], [2.613, 9.215, 5.405], [9.84, 8.708, 4.815], [8.928, 4.767, 9.134], [4.75, 7.355, 0.988], [4.107, 9.126, 3.02], [4.894, 2.561, 10.046], [4.401, 4.061, 7.867], [0.386, 2.928, 0.481], [6.771, 0.86, 8.911], [7.44, 0.506, 1.924], [2.104, 9.407, 9.218], [0.212, 5.222, 6.943], [6.407, 2.652, 6.975], [0.13, 0.763, 5.832], [6.426, 2.668, 3.184], [6.62, 5.763, 10.373]], "Si": [[9.347, 1.747, 5.54], [7.547, 5.605, 9.063], [8.235, 9.567, 1.602], [2.78, 10.035, 0.018], [6.417, 8.929, 6.549], [10.415, 3.245, 1.983], [1.494, 8.309, 8.211], [3.441, 7.926, 6.062], [7.736, 1.784, 2.935], [10.21, 6.066, 3.188], [7.034, 1.247, 7.377], [0.491, 4.334, 5.665], [3.963, 3.719, 9.41], [7.974, 8.675, 9.099], [3.639, 7.964, 2.003], [1.32, 2.112, 9.925], [5.741, 4.142, 6.921], [8.493, 8.021, 4.317], [2.382, 2.793, 4.07], [5.25, 5.78, 0.809]]}}, "run_times": ["a learned potential's quench at 7 K/ps in LAMMPS, 4 melts to a run, 4 runs (397 to 402 atoms): 3,166 to 5,035 s each on 4 vCPUs (AMD EPYC).", "a learned potential's quench of 6 small cells in LAMMPS (80 atoms): 166 s on 4 vCPUs (AMD EPYC).", "r²SCAN relaxation, 6 runs (80 atoms): 18 to 46 s each on 16 vCPUs (AMD EPYC).", "r²SCAN single point, 6 runs (80 atoms): 5 to 23 s each on 16 vCPUs (AMD EPYC, Intel Xeon).", "HSE06 single point, 6 runs (80 atoms): 12 to 44 s each on 16 vCPUs (AMD EPYC, Intel Xeon)."]}